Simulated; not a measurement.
{"formula": "RaGdAgTe3", "space_group": "Cmcm", "property": "magnetic ordering temperature, exchange couplings and magnons", "method": {"name": "r²SCAN+rVV10 fit to collinear orders' energies, with a classical Monte Carlo", "program": "The DFT code and UppASD 6.0.2", "known_error": "Our tests had too few crystals with such spins to give its error."}, "notes": ["These values belong to the calculated collinear order, which may well not be the real one, and another order would have others.", "The couplings are from the energies of collinear orders, with the relaxed crystal held. 12 runs were made, in cells of up to 24 atoms. The k-meshes have 12 to 24 points.", "The Curie–Weiss temperature is much rougher than an ordering temperature, and can have the wrong sign where couplings compete.", "With the same couplings, quantum spins S would have mean-field and Curie–Weiss temperatures (S + 1)/S times as large as these classical ones.", "The model leaves out the spins' dipolar energy, which matters where they order at a few kelvin.", "The values leave out spin–orbit coupling.", "The remaining notes are on the crystal's structure and ground state.", "Nearly all the compounds of Ra from which the hull is built are copies of like elements' compounds, so a missing competing phase is likelier than usual.", "Without spin–orbit coupling, a narrow gap in r²SCAN+rVV10 of a compound of Sb, Te, Hg or Tl can be too wide as well as too narrow.", "With spin–orbit coupling a gap in r²SCAN+rVV10 is usually too narrow, so it needn't be nearer the real one than the gap without.", "r²SCAN+rVV10 can choose the wrong magnetic order, or give one to a crystal that really has none."], "caution": "Some of these results are doubtful; see the notes after them.", "values": {"neel_temperature_K": null}, "structure": {"cell": {"a": 4.563, "b": 15.243, "c": 11.529}, "sites": [["Ag", "4c", 0, 0.467, 0.25], ["Ra", "4c", 0, 0.7528, 0.25], ["Gd", "4a", 0, 0, 0], ["Te", "4c", 0, 0.0749, 0.25], ["Te", "8f", 0, 0.3629, 0.0504]], "relaxed_in": "r²SCAN+rVV10", "starting_structure": "a guess, made by putting other elements into another crystal's structure, with its cell estimated from like compounds, by learned potentials and a fit to DFT's volumes"}, "ground_state": {"method": "r²SCAN+rVV10", "program": "dft", "energy_above_hull_meV_per_atom": 0, "magnetic_order": "antiferromagnetic", "kind_of_order_is_decided_in_this_method": false}, "notes_on_the_results": {"notes": ["The fit is too poor for any of the figures below to be given as a value. Such a misfit comes from couplings of more than two spins, from orbitals that are filled differently in different orders, or from longer couplings than could be fitted.", "They are fitted to E = −Σ J e·e over pairs of unit vectors, so a positive J favours parallel spins. There are 4 couplings, out to 8.0 Å, which take in those of longer bonds. The model lacks a coupling between spins two steps apart along a row of neighbours, at 9.1 Å, which no order in a merely doubled cell can show. The fit misses the energies by 0.10 meV per spin, where those energies span 0.97 meV per spin. The spins are Gd 7.0 μB, by the orders' net moments.", "The chief couplings in meV, each with the first atom's number of such neighbours and how their spins lie: Gd–Gd −0.14 (2 at 4.56 Å, parallel), −0.28 (2 at 5.76 Å, opposed), −0.04 (4 at 7.35 Å, opposed), −0.06 (4 at 7.96 Å, parallel).", "All of one atom's couplings add up to: Gd +0.24 meV. In such a sum each counts as positive where it favours this order. In the model, parallel spins lie 0.73 meV per spin above this order, with the structure held.", "Cooled in UppASD, the model ends in a spiral or canted state, 0.24 meV per spin below this order. That gain is 67.1% of the cooled state's energy. In that state the Gd–Gd pairs at 4.56 Å that are parallel in this order have a mean cosine of −0.38, and the Gd–Gd pairs at 7.96 Å that are parallel in this order have a mean cosine of −0.55.", "In a classical Monte Carlo (UppASD) the cooled state orders at 1.2 K, against 2.8 K in mean field. That state isn't the collinear order that was calculated. The Curie–Weiss temperature is −4.8 K for these classical spins.", "The remaining notes are on the crystal's structure and ground state.", "The magnetic order is undecided, since the lowest states are too close to rank with confidence.", "The gap depends on the order: in r²SCAN+rVV10 and on the same k-points, another state, with a net moment of 7.0 μB per formula unit, has a gap that is 0.20 eV narrower."]}, "run_times": {"this_property": ["r²SCAN+rVV10 single point, 2 runs (12 atoms, 24 k-points, spin-polarised): 2.6 to 2.8 min each on 4 vCPUs (Intel Xeon).", "r²SCAN+rVV10 single point, 10 runs (24 atoms, spin-polarised): from 61 s (12 k-points) to 2.7 min (15 k-points) on 16 vCPUs, summing to 19 min.", "UppASD, classical Heisenberg Monte Carlo temperature scan with the model's ground state (2 spins and 12 couplings per cell, supercells of some thousands of spins): 33 s on 16 vCPUs (AMD EPYC).", "Together these used 5.6 vCPU-hours."]}}